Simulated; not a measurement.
{"series": "Thermal ALD on hexagonal MoSi₂(10-11) with Si3H8", "what_changes": "the metal's precursor", "about": "These values are gathered from the members' own records, and the series may have further members that aren't given here. A pair of members is compared in the methods that have both. The methods disagree on it if two put it in opposite orders, each by more than any stated margin, and it's otherwise too close to tell if one is within that margin. Signs are counted likewise. A percentage is null where the mean size is within the margin. Agreement between methods doesn't show that they're right.", "quantities": [{"quantity": "the lowest temperature at which the film grows, limited or not, in K", "methods_and_checks": ["Our own mean-field simulations of thermal ALD on one face of the film, every 25 °C from 50 to 650 °C, with rate constants from plane-wave DFT: rev-vdW-DF2's structures and vibrations, and each functional's single points. Doses are 10 Pa of the precursor for 2 s and 100 Pa of each co-reactant for 10 s. optB88-vdW is close kin to rev-vdW-DF2, and RPBE has no dispersion, which can give a molecule a false barrier to landing. The model has only the film's own surface and buries free carbon only where a quantity says so, so it can miss the decomposition that ends a real window. It assumes that by-products never return, so that an uphill cycle can run, that a dose of Si or B limits itself, and that just one layer of a compound film can react in a cycle, and mixes freely. It also assumes that H and a co-reactant's own species don't crowd the precursor's, though in DFT's layers they do. Many windows rest on that, so a note gives rev-vdW-DF2's value with shared crowding where it differs. Each cycle has its own list of steps, whose choice can change a carbon-bearing precursor's growth hundreds of times, and decide whether there is any. A full layer can jam, since a step's products need their whole size in it, which can give a false lack of growth. Growth can be very sensitive to those sizes: making one residue 7% smaller cut one cycle's a hundredfold, and giving fragments that differ only in H their own sizes, in place of one, moved some onsets by over 200 K, in several functionals alike. Growth counts as the film's where it's near its composition, the precursor doesn't go on depositing with its residues, and no one foreign solid stays favoured, with over one atom a nm² of its foreign elements on the face, through all the doses (in unlimited growth, the precursor's) of the last cycle, or of most of the last ones where they swing. One usually is after some dose, so a real film may be impure. Growth doesn't count as self-limited where a longer dose of the precursor, or of a co-reactant with Al or Zn, was found to raise the deposit steeply, to several layers. All four functionals put every checked deposition from a halide, a carbonyl or RuO4 too far uphill, by about half of its enthalpy's mean size, so a lack of growth, or etching, may be false even where they agree. This model missed our pass mark against published processes (70% of each outcome right, and temperatures within 50 K, better than guessing their median and 75% in order). So did an earlier version, whose cases guided its changes. It ran at its own doses, on flat faces, and is fitted to no case, but wasn't built blind to any. Growth counted, self-limited or not, at any temperature that the paper tried, unless one foreign solid stayed favoured. The figures are rev-vdW-DF2's. Its new cases are too few for a pass. Of 6 processes that grew the metal, it grew it in 3, but all of those are just old cases with one more dose. In 6 that grew an oxide or a nitride, it grew no metal, but nothing else either. For 7 precursors, its temperatures of decomposition were a mean 219 K from the published ones (42% of the absolute temperature; +162 K with its sign), or 120 K (23%; +40 K) if their carbon can become graphite, against 85 K for guessing their median. Many of the published ones are only upper bounds, and one is disputed. On the old cases, which are no test of the changes, it grew the metal in 19 of the 24 that did (RPBE in 4, and rev-vdW-DF2 in 2 if every adsorbate crowds every other), and wrongly in 3 of the 11 that didn't. It was off by 78 K (16%; +58 K) in 18 lowest reported temperatures of growth, against 47 K for guessing, and by 267 K (50%; +255 K) in 8 of decomposition, or 126 K (24%; +37 K) with graphite, against 86 K. Temperatures outside 50 to 650 °C count as those ends, and without graphite 9 of the 15 precursors didn't decompose below 650 °C. Most of the processes that grew the metal burn the ligands of Ru, Rh or Ir, and none confirms the model's growth from a chloride, or of a silicide or an aluminide. The model also missed our pass mark on published processes for Co, Cu, Ni, Pt, W and four nitrides, with no silicide or aluminide among them. They were listed beforehand, but the model was then changed after runs on closely related cycles, and a few weren't calculated. In rev-vdW-DF2 it grew the metal in 13 of 15 that did (7 if every adsorbate crowds every other, and 4 in RPBE), though two of those were only a Cu precursor's own decomposition. The count stayed at 13 until more of nitrogen's steps were added, which made it 14, but that came after these results had been seen, so the gain is no test. It grew the metal in just 2 of 12 more that had been set aside as poorer tests. It grew a conducting nitride in 2 of 10 that did, and only from 450 °C. Of 28 that gave an oxide, another nitride or nothing, it wrongly grew the conductor in 11 (4 with that crowding), and nothing in 14. With O₂ or O₃ as the only co-reactant, all 12 processes of Co, Cu, Ni and W really gave oxides, but it gave the metal in 7. It was off by a mean 122 K (23% of the absolute temperature; +89 K with its sign) in 11 lowest reported temperatures of growth, most of all on the nitrides, against 79 K for guessing their median. In 11 temperatures of decomposition, many only bounds and none on Cu or Ni, it was off by 264 K (51%; +264 K), or 135 K (26%; +84 K) with graphite, against 66 K. Those figures count as 650 °C the 2 that didn't grow below that, and the 7 that didn't decompose (1 with graphite)."], "members": [{"member": "Mo((CH3)3CN)2(N(CH3)2)2", "note": "None up to 923 K in rev-vdW-DF2, r²SCAN+rVV10, optB88-vdW and RPBE. How much of it would form wasn't calculated. Any metal from the precursor by itself grows at this compound face's rates, though it would soon cover the face, so such growth may be false. The precursor's carbon has no sink in the model's main runs, so any that stays shuts the face, and limits the growth by assumption. A lack of deposition by the precursor alone, or a window's upper end, is therefore no sign that it's stable. In the other limit, if its carbon can also become graphite with no barrier, which may be too easy, the precursor alone first goes on depositing at 550 °C in rev-vdW-DF2. Only bare C atoms and chains become graphite, so any other fragments can jam the face, and delay that by over 100 K. Such swings need the model's uniform layer, and may not be real. Near or below the simulated amounts of N*, DFT's layers rebuild the face or react, so their saturation is unsure, and a real face may go on reacting."}, {"member": "Mo(C6H6)2", "note": "None up to 923 K in rev-vdW-DF2, r²SCAN+rVV10, optB88-vdW and RPBE. How much of it would form wasn't calculated. The precursor's carbon has no sink in the model's main runs, so any that stays shuts the face, and limits the growth by assumption. A lack of deposition by the precursor alone, or a window's upper end, is therefore no sign that it's stable. In the other limit, if its carbon can also become graphite with no barrier, which may be too easy, the precursor alone first goes on depositing at 525 °C in rev-vdW-DF2. Only bare C atoms and chains become graphite, so any other fragments can jam the face, and delay that by over 100 K. "}, {"member": "Mo(CO)6", "note": "None up to 923 K in rev-vdW-DF2, r²SCAN+rVV10, optB88-vdW and RPBE. The precursor's carbon has no sink in the model's main runs, so any that stays shuts the face, and limits the growth by assumption. A lack of deposition by the precursor alone, or a window's upper end, is therefore no sign that it's stable. In the other limit, if its carbon can also become graphite with no barrier, which may be too easy, the precursor alone still stops up to 650 °C in rev-vdW-DF2. Other residues, or fragments that don't reach bare C, can still shut the face, so that is no sign of stability either."}, {"member": "Mo(N(CH3)2)4", "note": "None up to 923 K in r²SCAN+rVV10, optB88-vdW and RPBE. With shared crowding, none. How much of it would form wasn't calculated. Any metal from the precursor by itself grows at this compound face's rates, though it would soon cover the face, so such growth may be false. The precursor's carbon has no sink in the model's main runs, so any that stays shuts the face, and limits the growth by assumption. A lack of deposition by the precursor alone, or a window's upper end, is therefore no sign that it's stable. In the other limit, if its carbon can also become graphite with no barrier, which may be too easy, the precursor alone first goes on depositing at 50 °C in rev-vdW-DF2. Only bare C atoms and chains become graphite, so any other fragments can jam the face, and delay that by over 100 K. Near or below the simulated amounts of N*, DFT's layers rebuild the face or react, so their saturation is unsure, and a real face may go on reacting."}, {"member": "Mo(PF3)6", "note": "None up to 923 K in rev-vdW-DF2, r²SCAN+rVV10, optB88-vdW and RPBE."}, {"member": "MoBr4", "note": "None up to 923 K in RPBE. With shared crowding, 598 K. How much of it would form wasn't calculated. At 300 °C rev-vdW-DF2 favours solid MoBr2 after MoBr4, by 0.12 eV an atom. The model keeps such atoms on top, for another dose to remove, so a real film may be less pure, or that solid. Any metal from the precursor by itself grows at this compound face's rates, though it would soon cover the face, so such growth may be false. MoBr3 leaves as fast as its vapour pressure in the model allows at 400 °C in r²SCAN+rVV10. That rate is an upper bound, and the pressure can be several powers of ten off, so any etching, onset or end of growth there is unsure. At 75 °C in optB88-vdW, where no growth is given, Mo starts to deposit within 200 more cycles, though perhaps not as the pure film. A functional was run so long at one temperature at most, so growth may start late at others too. At 100 to 150 °C in rev-vdW-DF2; 100 to 150 °C in optB88-vdW the cycles don't settle, but swing, and their mean is given. Such swings need the model's uniform layer, and may not be real. Up to 400 °C the film is etched as MoBr3 in only some functionals (375 to 400 °C in RPBE), so that may be their error. At 375 °C that gas's vapour pressure is about 1e-4 Pa in rev-vdW-DF2, 1e-6 Pa in r²SCAN+rVV10, 1e-5 Pa in optB88-vdW and 1e7 Pa in RPBE. In rev-vdW-DF2 at 100 to 400 °C a dose converts or removes nearly all of the main solid in the one layer within reach, so with a deeper reach it might go on. Near or below the simulated amounts of Br*, DFT's layers rebuild the face or react, so their saturation is unsure, and a real face may go on reacting.", "r²SCAN+rVV10": 548.0}, {"member": "MoCl4", "note": "None up to 923 K in RPBE. With shared crowding, 573 K. At 300 °C rev-vdW-DF2 favours solid MoCl2 after MoCl4, by 0.08 eV an atom. The model keeps such atoms on top, for another dose to remove, so a real film may be less pure, or that solid. Near or below the simulated amounts of Cl*, DFT's layers rebuild the face or react, so their saturation is unsure, and a real face may go on reacting."}, {"member": "MoCl5", "note": "None up to 923 K in rev-vdW-DF2, r²SCAN+rVV10, optB88-vdW and RPBE. MoCl4 leaves as fast as its vapour pressure in the model allows at 75 °C in optB88-vdW. That rate is an upper bound, and the pressure can be several powers of ten off, so any etching, onset or end of growth there is unsure. In rev-vdW-DF2 at 75 to 400 °C a dose converts or removes nearly all of the main solid in the one layer within reach, so with a deeper reach it might go on. Near or below the simulated amounts of Cl*, DFT's layers rebuild the face or react, so their saturation is unsure, and a real face may go on reacting."}, {"member": "MoF5", "note": "None up to 923 K in RPBE. That rate is an upper bound, and the pressure can be several powers of ten off, so any etching, onset or end of growth there is unsure. In rev-vdW-DF2 at 125 to 400 °C a dose converts or removes nearly all of the main solid in the one layer within reach, so with a deeper reach it might go on. Near or below the simulated amounts of F*, DFT's layers rebuild the face or react, so their saturation is unsure, and a real face may go on reacting."}, {"member": "MoF6", "note": "None up to 923 K in RPBE. With shared crowding, 573 K. MoF4 leaves as fast as its vapour pressure in the model allows at 200 °C in r²SCAN+rVV10; 150 °C in optB88-vdW. That rate is an upper bound, and the pressure can be several powers of ten off, so any etching, onset or end of growth there is unsure. In rev-vdW-DF2 at 150 to 400 °C a dose converts or removes nearly all of the main solid in the one layer within reach, so with a deeper reach it might go on. Near or below the simulated amounts of F*, DFT's layers rebuild the face or react, so their saturation is unsure, and a real face may go on reacting."}, {"member": "MoH2Cp2", "note": "None up to 923 K in rev-vdW-DF2, r²SCAN+rVV10, optB88-vdW and RPBE. How much of it would form wasn't calculated. Any metal from the precursor by itself grows at this compound face's rates, though it would soon cover the face, so such growth may be false. The precursor's carbon has no sink in the model's main runs, so any that stays shuts the face, and limits the growth by assumption. A lack of deposition by the precursor alone, or a window's upper end, is therefore no sign that it's stable. In the other limit, if its carbon can also become graphite with no barrier, which may be too easy, the precursor alone first goes on depositing at 450 °C in rev-vdW-DF2. Only bare C atoms and chains become graphite, so any other fragments can jam the face, and delay that by over 100 K. Near or below the simulated amounts of Mo(Cp)*, DFT's layers rebuild the face or react, so their saturation is unsure, and a real face may go on reacting."}, {"member": "MoI4", "note": "None up to 923 K in RPBE. With shared crowding, none. At 175 °C rev-vdW-DF2 favours solid MoI2 after MoI4, by 0.13 eV an atom. The model keeps such atoms on top, for another dose to remove, so a real film may be less pure, or that solid. Any metal from the precursor by itself grows at this compound face's rates, though it would soon cover the face, so such growth may be false. MoI3 leaves as fast as its vapour pressure in the model allows at 425 °C in r²SCAN+rVV10. That rate is an upper bound, and the pressure can be several powers of ten off, so any etching, onset or end of growth there is unsure. In rev-vdW-DF2 MoI4's dose is over 10,000 times its vapour pressure at 50 to 75 °C, so it would probably just condense there. The model doesn't let it, so any growth there may be false. At 150 °C in optB88-vdW the cycles don't settle, but swing, and their mean is given. Such swings need the model's uniform layer, and may not be real. Whether the film grows up to 400 °C in rev-vdW-DF2 is reversed if a metal atom can join or leave the film with one halogen, as at a kink. Near or below the simulated amounts of I*, DFT's layers rebuild the face or react, so their saturation is unsure, and a real face may go on reacting."}, {"member": "MoO2Br2", "note": "None up to 923 K in rev-vdW-DF2, r²SCAN+rVV10, optB88-vdW and RPBE. How much of it would form wasn't calculated. MoOBr3 or SiO leaves as fast as its vapour pressure in the model allows at 550 to 650 °C in rev-vdW-DF2; 75 and 550 to 650 °C in optB88-vdW; 425 °C in RPBE. That rate is an upper bound, and the pressure can be several powers of ten off, so any etching, onset or end of growth there is unsure. Near or below the simulated amounts of O*, DFT's layers rebuild the face or react, so their saturation is unsure, and a real face may go on reacting."}, {"member": "MoO2Cl2", "note": "None up to 923 K in rev-vdW-DF2, r²SCAN+rVV10, optB88-vdW and RPBE. How much of it would form wasn't calculated. SiO leaves as fast as its vapour pressure in the model allows at 550 to 650 °C in rev-vdW-DF2; 550 to 650 °C in optB88-vdW; 425 °C in RPBE. That rate is an upper bound, and the pressure can be several powers of ten off, so any etching, onset or end of growth there is unsure. Near or below the simulated amounts of O*, DFT's layers rebuild the face or react, so their saturation is unsure, and a real face may go on reacting."}, {"member": "MoOCl4", "note": "None up to 923 K in rev-vdW-DF2 and RPBE. MoOCl3 or SiO leaves as fast as its vapour pressure in the model allows at 550 to 650 °C in rev-vdW-DF2; 50 and 550 to 650 °C in optB88-vdW. That rate is an upper bound, and the pressure can be several powers of ten off, so any etching, onset or end of growth there is unsure. In rev-vdW-DF2 at 75 to 400 °C a dose converts or removes nearly all of the main solid in the one layer within reach, so with a deeper reach it might go on. Near or below the simulated amounts of Cl* and O*, DFT's layers rebuild the face or react, so their saturation is unsure, and a real face may go on reacting.", "optB88-vdW": 648.0}]}, {"quantity": "the lowest temperature at which the precursor by itself goes on depositing its metal, or a carbide, nitride, oxide or phosphide of it, in K", "methods_and_checks": ["Our own mean-field simulations of thermal ALD on one face of the film, every 25 °C from 50 to 650 °C, with rate constants from plane-wave DFT: rev-vdW-DF2's structures and vibrations, and each functional's single points. Doses are 10 Pa of the precursor for 2 s and 100 Pa of each co-reactant for 10 s. optB88-vdW is close kin to rev-vdW-DF2, and RPBE has no dispersion, which can give a molecule a false barrier to landing. The model has only the film's own surface and buries free carbon only where a quantity says so, so it can miss the decomposition that ends a real window. It assumes that by-products never return, so that an uphill cycle can run, that a dose of Si or B limits itself, and that just one layer of a compound film can react in a cycle, and mixes freely. It also assumes that H and a co-reactant's own species don't crowd the precursor's, though in DFT's layers they do. Many windows rest on that, so a note gives rev-vdW-DF2's value with shared crowding where it differs. Each cycle has its own list of steps, whose choice can change a carbon-bearing precursor's growth hundreds of times, and decide whether there is any. A full layer can jam, since a step's products need their whole size in it, which can give a false lack of growth. Growth can be very sensitive to those sizes: making one residue 7% smaller cut one cycle's a hundredfold, and giving fragments that differ only in H their own sizes, in place of one, moved some onsets by over 200 K, in several functionals alike. Growth counts as the film's where it's near its composition, the precursor doesn't go on depositing with its residues, and no one foreign solid stays favoured, with over one atom a nm² of its foreign elements on the face, through all the doses (in unlimited growth, the precursor's) of the last cycle, or of most of the last ones where they swing. One usually is after some dose, so a real film may be impure. Growth doesn't count as self-limited where a longer dose of the precursor, or of a co-reactant with Al or Zn, was found to raise the deposit steeply, to several layers. All four functionals put every checked deposition from a halide, a carbonyl or RuO4 too far uphill, by about half of its enthalpy's mean size, so a lack of growth, or etching, may be false even where they agree. This model missed our pass mark against published processes (70% of each outcome right, and temperatures within 50 K, better than guessing their median and 75% in order). So did an earlier version, whose cases guided its changes. It ran at its own doses, on flat faces, and is fitted to no case, but wasn't built blind to any. Growth counted, self-limited or not, at any temperature that the paper tried, unless one foreign solid stayed favoured. The figures are rev-vdW-DF2's. Its new cases are too few for a pass. Of 6 processes that grew the metal, it grew it in 3, but all of those are just old cases with one more dose. In 6 that grew an oxide or a nitride, it grew no metal, but nothing else either. For 7 precursors, its temperatures of decomposition were a mean 219 K from the published ones (42% of the absolute temperature; +162 K with its sign), or 120 K (23%; +40 K) if their carbon can become graphite, against 85 K for guessing their median. Many of the published ones are only upper bounds, and one is disputed. On the old cases, which are no test of the changes, it grew the metal in 19 of the 24 that did (RPBE in 4, and rev-vdW-DF2 in 2 if every adsorbate crowds every other), and wrongly in 3 of the 11 that didn't. It was off by 78 K (16%; +58 K) in 18 lowest reported temperatures of growth, against 47 K for guessing, and by 267 K (50%; +255 K) in 8 of decomposition, or 126 K (24%; +37 K) with graphite, against 86 K. Temperatures outside 50 to 650 °C count as those ends, and without graphite 9 of the 15 precursors didn't decompose below 650 °C. Most of the processes that grew the metal burn the ligands of Ru, Rh or Ir, and none confirms the model's growth from a chloride, or of a silicide or an aluminide. The model also missed our pass mark on published processes for Co, Cu, Ni, Pt, W and four nitrides, with no silicide or aluminide among them. They were listed beforehand, but the model was then changed after runs on closely related cycles, and a few weren't calculated. In rev-vdW-DF2 it grew the metal in 13 of 15 that did (7 if every adsorbate crowds every other, and 4 in RPBE), though two of those were only a Cu precursor's own decomposition. The count stayed at 13 until more of nitrogen's steps were added, which made it 14, but that came after these results had been seen, so the gain is no test. It grew the metal in just 2 of 12 more that had been set aside as poorer tests. It grew a conducting nitride in 2 of 10 that did, and only from 450 °C. Of 28 that gave an oxide, another nitride or nothing, it wrongly grew the conductor in 11 (4 with that crowding), and nothing in 14. With O₂ or O₃ as the only co-reactant, all 12 processes of Co, Cu, Ni and W really gave oxides, but it gave the metal in 7. It was off by a mean 122 K (23% of the absolute temperature; +89 K with its sign) in 11 lowest reported temperatures of growth, most of all on the nitrides, against 79 K for guessing their median. In 11 temperatures of decomposition, many only bounds and none on Cu or Ni, it was off by 264 K (51%; +264 K), or 135 K (26%; +84 K) with graphite, against 66 K. Those figures count as 650 °C the 2 that didn't grow below that, and the 7 that didn't decompose (1 with graphite)."], "members": [{"member": "Mo((CH3)3CN)2(N(CH3)2)2", "note": "No temperature can be given in RPBE. Any metal from the precursor by itself grows at this compound face's rates, though it would soon cover the face, so such growth may be false. The precursor's carbon has no sink in the model's main runs, so any that stays shuts the face, and limits the growth by assumption. A lack of deposition by the precursor alone, or a window's upper end, is therefore no sign that it's stable. In the other limit, if its carbon can also become graphite with no barrier, which may be too easy, the precursor alone first goes on depositing at 550 °C in rev-vdW-DF2. Only bare C atoms and chains become graphite, so any other fragments can jam the face, and delay that by over 100 K. Near or below the simulated amounts of N*, DFT's layers rebuild the face or react, so their saturation is unsure, and a real face may go on reacting.", "r²SCAN+rVV10": 923.0}, {"member": "Mo(C6H6)2", "note": "No temperature can be given in rev-vdW-DF2, r²SCAN+rVV10, optB88-vdW and RPBE. The precursor's carbon has no sink in the model's main runs, so any that stays shuts the face, and limits the growth by assumption. A lack of deposition by the precursor alone, or a window's upper end, is therefore no sign that it's stable. In the other limit, if its carbon can also become graphite with no barrier, which may be too easy, the precursor alone first goes on depositing at 525 °C in rev-vdW-DF2. Only bare C atoms and chains become graphite, so any other fragments can jam the face, and delay that by over 100 K."}, {"member": "Mo(CO)6", "note": "No temperature can be given in rev-vdW-DF2, r²SCAN+rVV10, optB88-vdW and RPBE. The precursor's carbon has no sink in the model's main runs, so any that stays shuts the face, and limits the growth by assumption. A lack of deposition by the precursor alone, or a window's upper end, is therefore no sign that it's stable. In the other limit, if its carbon can also become graphite with no barrier, which may be too easy, the precursor alone still stops up to 650 °C in rev-vdW-DF2. Other residues, or fragments that don't reach bare C, can still shut the face, so that is no sign of stability either."}, {"member": "Mo(N(CH3)2)4", "note": "No temperature can be given in RPBE. Perhaps lower in rev-vdW-DF2 and optB88-vdW. Any metal from the precursor by itself grows at this compound face's rates, though it would soon cover the face, so such growth may be false. The precursor's carbon has no sink in the model's main runs, so any that stays shuts the face, and limits the growth by assumption. A lack of deposition by the precursor alone, or a window's upper end, is therefore no sign that it's stable. In the other limit, if its carbon can also become graphite with no barrier, which may be too easy, the precursor alone first goes on depositing at 50 °C in rev-vdW-DF2. Only bare C atoms and chains become graphite, so any other fragments can jam the face, and delay that by over 100 K. Near or below the simulated amounts of N*, DFT's layers rebuild the face or react, so their saturation is unsure, and a real face may go on reacting.", "rev-vdW-DF2": 323.0, "optB88-vdW": 323.0}, {"member": "Mo(PF3)6", "note": "None up to 923 K in rev-vdW-DF2, r²SCAN+rVV10, optB88-vdW and RPBE."}, {"member": "MoBr4", "note": "None up to 923 K in r²SCAN+rVV10 and RPBE. Any metal from the precursor by itself grows at this compound face's rates, though it would soon cover the face, so such growth may be false. MoBr3 leaves as fast as its vapour pressure in the model allows at 400 °C in r²SCAN+rVV10. That rate is an upper bound, and the pressure can be several powers of ten off, so any etching, onset or end of growth there is unsure. Near or below the simulated amounts of Br*, DFT's layers rebuild the face or react, so their saturation is unsure, and a real face may go on reacting.", "rev-vdW-DF2": 648.0, "optB88-vdW": 698.0}, {"member": "MoCl4", "note": "None up to 923 K in rev-vdW-DF2, r²SCAN+rVV10, optB88-vdW and RPBE. Near or below the simulated amounts of Cl*, DFT's layers rebuild the face or react, so their saturation is unsure, and a real face may go on reacting."}, {"member": "MoCl5", "note": "None up to 923 K in rev-vdW-DF2, r²SCAN+rVV10, optB88-vdW and RPBE. Near or below the simulated amounts of Cl*, DFT's layers rebuild the face or react, so their saturation is unsure, and a real face may go on reacting."}, {"member": "MoF5", "note": "None up to 923 K in rev-vdW-DF2, r²SCAN+rVV10, optB88-vdW and RPBE. MoF4 leaves as fast as its vapour pressure in the model allows at 100 °C in rev-vdW-DF2; 150 °C in optB88-vdW. That rate is an upper bound, and the pressure can be several powers of ten off, so any etching, onset or end of growth there is unsure. Near or below the simulated amounts of F*, DFT's layers rebuild the face or react, so their saturation is unsure, and a real face may go on reacting."}, {"member": "MoF6", "note": "None up to 923 K in rev-vdW-DF2, r²SCAN+rVV10, optB88-vdW and RPBE. Near or below the simulated amounts of F*, DFT's layers rebuild the face or react, so their saturation is unsure, and a real face may go on reacting."}, {"member": "MoH2Cp2", "note": "No temperature can be given in r²SCAN+rVV10 and RPBE. Any metal from the precursor by itself grows at this compound face's rates, though it would soon cover the face, so such growth may be false. The precursor's carbon has no sink in the model's main runs, so any that stays shuts the face, and limits the growth by assumption. A lack of deposition by the precursor alone, or a window's upper end, is therefore no sign that it's stable. In the other limit, if its carbon can also become graphite with no barrier, which may be too easy, the precursor alone first goes on depositing at 450 °C in rev-vdW-DF2. Only bare C atoms and chains become graphite, so any other fragments can jam the face, and delay that by over 100 K. Near or below the simulated amounts of Mo(Cp)*, DFT's layers rebuild the face or react, so their saturation is unsure, and a real face may go on reacting."}, {"member": "MoI4", "note": "Any metal from the precursor by itself grows at this compound face's rates, though it would soon cover the face, so such growth may be false. MoI3 leaves as fast as its vapour pressure in the model allows at 425 °C in r²SCAN+rVV10. That rate is an upper bound, and the pressure can be several powers of ten off, so any etching, onset or end of growth there is unsure. In rev-vdW-DF2 MoI4's dose is over 10,000 times its vapour pressure at 50 to 75 °C, so it would probably just condense there. The model doesn't let it, so any growth there may be false. Near or below the simulated amounts of I*, DFT's layers rebuild the face or react, so their saturation is unsure, and a real face may go on reacting."}, {"member": "MoO2Br2", "note": "None up to 923 K in rev-vdW-DF2, r²SCAN+rVV10, optB88-vdW and RPBE. MoOBr3 or SiO leaves as fast as its vapour pressure in the model allows at 575 °C in rev-vdW-DF2; 75 °C in optB88-vdW. That rate is an upper bound, and the pressure can be several powers of ten off, so any etching, onset or end of growth there is unsure. Near or below the simulated amounts of O*, DFT's layers rebuild the face or react, so their saturation is unsure, and a real face may go on reacting."}, {"member": "MoO2Cl2", "note": "None up to 923 K in rev-vdW-DF2, r²SCAN+rVV10, optB88-vdW and RPBE. Near or below the simulated amounts of O*, DFT's layers rebuild the face or react, so their saturation is unsure, and a real face may go on reacting."}, {"member": "MoOCl4", "note": "None up to 923 K in rev-vdW-DF2, r²SCAN+rVV10, optB88-vdW and RPBE. Near or below the simulated amounts of Cl* and O*, DFT's layers rebuild the face or react, so their saturation is unsure, and a real face may go on reacting."}]}, {"quantity": "the lowest temperature at which one dose of the precursor by itself leaves a C atom a nm² in broken ligands, in K", "methods_and_checks": ["Our own mean-field simulations of thermal ALD on one face of the film, every 25 °C from 50 to 650 °C, with rate constants from plane-wave DFT: rev-vdW-DF2's structures and vibrations, and each functional's single points. Doses are 10 Pa of the precursor for 2 s and 100 Pa of each co-reactant for 10 s. optB88-vdW is close kin to rev-vdW-DF2, and RPBE has no dispersion, which can give a molecule a false barrier to landing. The model has only the film's own surface and buries free carbon only where a quantity says so, so it can miss the decomposition that ends a real window. It assumes that by-products never return, so that an uphill cycle can run, that a dose of Si or B limits itself, and that just one layer of a compound film can react in a cycle, and mixes freely. It also assumes that H and a co-reactant's own species don't crowd the precursor's, though in DFT's layers they do. Many windows rest on that, so a note gives rev-vdW-DF2's value with shared crowding where it differs. Each cycle has its own list of steps, whose choice can change a carbon-bearing precursor's growth hundreds of times, and decide whether there is any. A full layer can jam, since a step's products need their whole size in it, which can give a false lack of growth. Growth can be very sensitive to those sizes: making one residue 7% smaller cut one cycle's a hundredfold, and giving fragments that differ only in H their own sizes, in place of one, moved some onsets by over 200 K, in several functionals alike. Growth counts as the film's where it's near its composition, the precursor doesn't go on depositing with its residues, and no one foreign solid stays favoured, with over one atom a nm² of its foreign elements on the face, through all the doses (in unlimited growth, the precursor's) of the last cycle, or of most of the last ones where they swing. One usually is after some dose, so a real film may be impure. Growth doesn't count as self-limited where a longer dose of the precursor, or of a co-reactant with Al or Zn, was found to raise the deposit steeply, to several layers. All four functionals put every checked deposition from a halide, a carbonyl or RuO4 too far uphill, by about half of its enthalpy's mean size, so a lack of growth, or etching, may be false even where they agree. This model missed our pass mark against published processes (70% of each outcome right, and temperatures within 50 K, better than guessing their median and 75% in order). So did an earlier version, whose cases guided its changes. It ran at its own doses, on flat faces, and is fitted to no case, but wasn't built blind to any. Growth counted, self-limited or not, at any temperature that the paper tried, unless one foreign solid stayed favoured. The figures are rev-vdW-DF2's. Its new cases are too few for a pass. Of 6 processes that grew the metal, it grew it in 3, but all of those are just old cases with one more dose. In 6 that grew an oxide or a nitride, it grew no metal, but nothing else either. For 7 precursors, its temperatures of decomposition were a mean 219 K from the published ones (42% of the absolute temperature; +162 K with its sign), or 120 K (23%; +40 K) if their carbon can become graphite, against 85 K for guessing their median. Many of the published ones are only upper bounds, and one is disputed. On the old cases, which are no test of the changes, it grew the metal in 19 of the 24 that did (RPBE in 4, and rev-vdW-DF2 in 2 if every adsorbate crowds every other), and wrongly in 3 of the 11 that didn't. It was off by 78 K (16%; +58 K) in 18 lowest reported temperatures of growth, against 47 K for guessing, and by 267 K (50%; +255 K) in 8 of decomposition, or 126 K (24%; +37 K) with graphite, against 86 K. Temperatures outside 50 to 650 °C count as those ends, and without graphite 9 of the 15 precursors didn't decompose below 650 °C. Most of the processes that grew the metal burn the ligands of Ru, Rh or Ir, and none confirms the model's growth from a chloride, or of a silicide or an aluminide. The model also missed our pass mark on published processes for Co, Cu, Ni, Pt, W and four nitrides, with no silicide or aluminide among them. They were listed beforehand, but the model was then changed after runs on closely related cycles, and a few weren't calculated. In rev-vdW-DF2 it grew the metal in 13 of 15 that did (7 if every adsorbate crowds every other, and 4 in RPBE), though two of those were only a Cu precursor's own decomposition. The count stayed at 13 until more of nitrogen's steps were added, which made it 14, but that came after these results had been seen, so the gain is no test. It grew the metal in just 2 of 12 more that had been set aside as poorer tests. It grew a conducting nitride in 2 of 10 that did, and only from 450 °C. Of 28 that gave an oxide, another nitride or nothing, it wrongly grew the conductor in 11 (4 with that crowding), and nothing in 14. With O₂ or O₃ as the only co-reactant, all 12 processes of Co, Cu, Ni and W really gave oxides, but it gave the metal in 7. It was off by a mean 122 K (23% of the absolute temperature; +89 K with its sign) in 11 lowest reported temperatures of growth, most of all on the nitrides, against 79 K for guessing their median. In 11 temperatures of decomposition, many only bounds and none on Cu or Ni, it was off by 264 K (51%; +264 K), or 135 K (26%; +84 K) with graphite, against 66 K. Those figures count as 650 °C the 2 that didn't grow below that, and the 7 that didn't decompose (1 with graphite)."], "members": [{"member": "Mo((CH3)3CN)2(N(CH3)2)2", "note": "None up to 923 K in RPBE. Perhaps lower in rev-vdW-DF2, r²SCAN+rVV10 and optB88-vdW. Any metal from the precursor by itself grows at this compound face's rates, though it would soon cover the face, so such growth may be false. The precursor's carbon has no sink in the model's main runs, so any that stays shuts the face, and limits the growth by assumption. A lack of deposition by the precursor alone, or a window's upper end, is therefore no sign that it's stable. In the other limit, if its carbon can also become graphite with no barrier, which may be too easy, the precursor alone first goes on depositing at 550 °C in rev-vdW-DF2. Only bare C atoms and chains become graphite, so any other fragments can jam the face, and delay that by over 100 K. Near or below the simulated amounts of N*, DFT's layers rebuild the face or react, so their saturation is unsure, and a real face may go on reacting.", "rev-vdW-DF2": 323.0, "r²SCAN+rVV10": 323.0, "optB88-vdW": 323.0}, {"member": "Mo(C6H6)2", "note": "None up to 923 K in RPBE. The precursor's carbon has no sink in the model's main runs, so any that stays shuts the face, and limits the growth by assumption. A lack of deposition by the precursor alone, or a window's upper end, is therefore no sign that it's stable. In the other limit, if its carbon can also become graphite with no barrier, which may be too easy, the precursor alone first goes on depositing at 525 °C in rev-vdW-DF2. Only bare C atoms and chains become graphite, so any other fragments can jam the face, and delay that by over 100 K.", "optB88-vdW": 598.0}, {"member": "Mo(CO)6", "note": "None up to 923 K in rev-vdW-DF2, r²SCAN+rVV10, optB88-vdW and RPBE. The precursor's carbon has no sink in the model's main runs, so any that stays shuts the face, and limits the growth by assumption. A lack of deposition by the precursor alone, or a window's upper end, is therefore no sign that it's stable. In the other limit, if its carbon can also become graphite with no barrier, which may be too easy, the precursor alone still stops up to 650 °C in rev-vdW-DF2. Other residues, or fragments that don't reach bare C, can still shut the face, so that is no sign of stability either."}, {"member": "Mo(N(CH3)2)4", "note": "None up to 923 K in RPBE. Perhaps lower in rev-vdW-DF2, r²SCAN+rVV10 and optB88-vdW. With shared crowding, none. Any metal from the precursor by itself grows at this compound face's rates, though it would soon cover the face, so such growth may be false. The precursor's carbon has no sink in the model's main runs, so any that stays shuts the face, and limits the growth by assumption. A lack of deposition by the precursor alone, or a window's upper end, is therefore no sign that it's stable. In the other limit, if its carbon can also become graphite with no barrier, which may be too easy, the precursor alone first goes on depositing at 50 °C in rev-vdW-DF2. Only bare C atoms and chains become graphite, so any other fragments can jam the face, and delay that by over 100 K. Near or below the simulated amounts of N*, DFT's layers rebuild the face or react, so their saturation is unsure, and a real face may go on reacting.", "rev-vdW-DF2": 323.0, "r²SCAN+rVV10": 323.0, "optB88-vdW": 323.0}, {"member": "MoH2Cp2", "note": "None up to 923 K in RPBE. Perhaps lower in rev-vdW-DF2, r²SCAN+rVV10 and optB88-vdW. Any metal from the precursor by itself grows at this compound face's rates, though it would soon cover the face, so such growth may be false. The precursor's carbon has no sink in the model's main runs, so any that stays shuts the face, and limits the growth by assumption. A lack of deposition by the precursor alone, or a window's upper end, is therefore no sign that it's stable. In the other limit, if its carbon can also become graphite with no barrier, which may be too easy, the precursor alone first goes on depositing at 450 °C in rev-vdW-DF2. Only bare C atoms and chains become graphite, so any other fragments can jam the face, and delay that by over 100 K. Near or below the simulated amounts of Mo(Cp)*, DFT's layers rebuild the face or react, so their saturation is unsure, and a real face may go on reacting.", "rev-vdW-DF2": 323.0, "r²SCAN+rVV10": 323.0, "optB88-vdW": 323.0}]}, {"quantity": "the lowest temperature at which the precursor by itself goes on depositing if its carbon can also become graphite with no barrier, in K", "methods_and_checks": ["Our own mean-field simulations of thermal ALD on one face of the film, every 25 °C from 50 to 650 °C, with rate constants from plane-wave DFT: rev-vdW-DF2's structures and vibrations, and each functional's single points. Doses are 10 Pa of the precursor for 2 s and 100 Pa of each co-reactant for 10 s. optB88-vdW is close kin to rev-vdW-DF2, and RPBE has no dispersion, which can give a molecule a false barrier to landing. The model has only the film's own surface and buries free carbon only where a quantity says so, so it can miss the decomposition that ends a real window. It assumes that by-products never return, so that an uphill cycle can run, that a dose of Si or B limits itself, and that just one layer of a compound film can react in a cycle, and mixes freely. It also assumes that H and a co-reactant's own species don't crowd the precursor's, though in DFT's layers they do. Many windows rest on that, so a note gives rev-vdW-DF2's value with shared crowding where it differs. Each cycle has its own list of steps, whose choice can change a carbon-bearing precursor's growth hundreds of times, and decide whether there is any. A full layer can jam, since a step's products need their whole size in it, which can give a false lack of growth. Growth can be very sensitive to those sizes: making one residue 7% smaller cut one cycle's a hundredfold, and giving fragments that differ only in H their own sizes, in place of one, moved some onsets by over 200 K, in several functionals alike. Growth counts as the film's where it's near its composition, the precursor doesn't go on depositing with its residues, and no one foreign solid stays favoured, with over one atom a nm² of its foreign elements on the face, through all the doses (in unlimited growth, the precursor's) of the last cycle, or of most of the last ones where they swing. One usually is after some dose, so a real film may be impure. Growth doesn't count as self-limited where a longer dose of the precursor, or of a co-reactant with Al or Zn, was found to raise the deposit steeply, to several layers. All four functionals put every checked deposition from a halide, a carbonyl or RuO4 too far uphill, by about half of its enthalpy's mean size, so a lack of growth, or etching, may be false even where they agree. This model missed our pass mark against published processes (70% of each outcome right, and temperatures within 50 K, better than guessing their median and 75% in order). So did an earlier version, whose cases guided its changes. It ran at its own doses, on flat faces, and is fitted to no case, but wasn't built blind to any. Growth counted, self-limited or not, at any temperature that the paper tried, unless one foreign solid stayed favoured. The figures are rev-vdW-DF2's. Its new cases are too few for a pass. Of 6 processes that grew the metal, it grew it in 3, but all of those are just old cases with one more dose. In 6 that grew an oxide or a nitride, it grew no metal, but nothing else either. For 7 precursors, its temperatures of decomposition were a mean 219 K from the published ones (42% of the absolute temperature; +162 K with its sign), or 120 K (23%; +40 K) if their carbon can become graphite, against 85 K for guessing their median. Many of the published ones are only upper bounds, and one is disputed. On the old cases, which are no test of the changes, it grew the metal in 19 of the 24 that did (RPBE in 4, and rev-vdW-DF2 in 2 if every adsorbate crowds every other), and wrongly in 3 of the 11 that didn't. It was off by 78 K (16%; +58 K) in 18 lowest reported temperatures of growth, against 47 K for guessing, and by 267 K (50%; +255 K) in 8 of decomposition, or 126 K (24%; +37 K) with graphite, against 86 K. Temperatures outside 50 to 650 °C count as those ends, and without graphite 9 of the 15 precursors didn't decompose below 650 °C. Most of the processes that grew the metal burn the ligands of Ru, Rh or Ir, and none confirms the model's growth from a chloride, or of a silicide or an aluminide. The model also missed our pass mark on published processes for Co, Cu, Ni, Pt, W and four nitrides, with no silicide or aluminide among them. They were listed beforehand, but the model was then changed after runs on closely related cycles, and a few weren't calculated. In rev-vdW-DF2 it grew the metal in 13 of 15 that did (7 if every adsorbate crowds every other, and 4 in RPBE), though two of those were only a Cu precursor's own decomposition. The count stayed at 13 until more of nitrogen's steps were added, which made it 14, but that came after these results had been seen, so the gain is no test. It grew the metal in just 2 of 12 more that had been set aside as poorer tests. It grew a conducting nitride in 2 of 10 that did, and only from 450 °C. Of 28 that gave an oxide, another nitride or nothing, it wrongly grew the conductor in 11 (4 with that crowding), and nothing in 14. With O₂ or O₃ as the only co-reactant, all 12 processes of Co, Cu, Ni and W really gave oxides, but it gave the metal in 7. It was off by a mean 122 K (23% of the absolute temperature; +89 K with its sign) in 11 lowest reported temperatures of growth, most of all on the nitrides, against 79 K for guessing their median. In 11 temperatures of decomposition, many only bounds and none on Cu or Ni, it was off by 264 K (51%; +264 K), or 135 K (26%; +84 K) with graphite, against 66 K. Those figures count as 650 °C the 2 that didn't grow below that, and the 7 that didn't decompose (1 with graphite)."], "members": [{"member": "Mo((CH3)3CN)2(N(CH3)2)2", "note": "No temperature can be given in RPBE. Any metal from the precursor by itself grows at this compound face's rates, though it would soon cover the face, so such growth may be false. The precursor's carbon has no sink in the model's main runs, so any that stays shuts the face, and limits the growth by assumption. A lack of deposition by the precursor alone, or a window's upper end, is therefore no sign that it's stable. In the other limit, if its carbon can also become graphite with no barrier, which may be too easy, the precursor alone first goes on depositing at 550 °C in rev-vdW-DF2. Only bare C atoms and chains become graphite, so any other fragments can jam the face, and delay that by over 100 K. Near or below the simulated amounts of N*, DFT's layers rebuild the face or react, so their saturation is unsure, and a real face may go on reacting.", "r²SCAN+rVV10": 923.0}, {"member": "Mo(C6H6)2", "note": "No temperature can be given in RPBE. The precursor's carbon has no sink in the model's main runs, so any that stays shuts the face, and limits the growth by assumption. A lack of deposition by the precursor alone, or a window's upper end, is therefore no sign that it's stable. In the other limit, if its carbon can also become graphite with no barrier, which may be too easy, the precursor alone first goes on depositing at 525 °C in rev-vdW-DF2. Only bare C atoms and chains become graphite, so any other fragments can jam the face, and delay that by over 100 K."}, {"member": "Mo(CO)6", "note": "No temperature can be given in rev-vdW-DF2, r²SCAN+rVV10, optB88-vdW and RPBE. The precursor's carbon has no sink in the model's main runs, so any that stays shuts the face, and limits the growth by assumption. A lack of deposition by the precursor alone, or a window's upper end, is therefore no sign that it's stable. In the other limit, if its carbon can also become graphite with no barrier, which may be too easy, the precursor alone still stops up to 650 °C in rev-vdW-DF2. Other residues, or fragments that don't reach bare C, can still shut the face, so that is no sign of stability either."}, {"member": "Mo(N(CH3)2)4", "note": "No temperature can be given in RPBE. Perhaps lower in rev-vdW-DF2 and optB88-vdW. Any metal from the precursor by itself grows at this compound face's rates, though it would soon cover the face, so such growth may be false. The precursor's carbon has no sink in the model's main runs, so any that stays shuts the face, and limits the growth by assumption. A lack of deposition by the precursor alone, or a window's upper end, is therefore no sign that it's stable. In the other limit, if its carbon can also become graphite with no barrier, which may be too easy, the precursor alone first goes on depositing at 50 °C in rev-vdW-DF2. Only bare C atoms and chains become graphite, so any other fragments can jam the face, and delay that by over 100 K. Near or below the simulated amounts of N*, DFT's layers rebuild the face or react, so their saturation is unsure, and a real face may go on reacting.", "rev-vdW-DF2": 323.0, "optB88-vdW": 323.0}, {"member": "MoH2Cp2", "note": "No temperature can be given in RPBE. Any metal from the precursor by itself grows at this compound face's rates, though it would soon cover the face, so such growth may be false. The precursor's carbon has no sink in the model's main runs, so any that stays shuts the face, and limits the growth by assumption. A lack of deposition by the precursor alone, or a window's upper end, is therefore no sign that it's stable. In the other limit, if its carbon can also become graphite with no barrier, which may be too easy, the precursor alone first goes on depositing at 450 °C in rev-vdW-DF2. Only bare C atoms and chains become graphite, so any other fragments can jam the face, and delay that by over 100 K. Near or below the simulated amounts of Mo(Cp)*, DFT's layers rebuild the face or react, so their saturation is unsure, and a real face may go on reacting.", "optB88-vdW": 698.0}]}, {"quantity": "the width of the film's window of self-limited growth up to 400 °C, in K (25 for each temperature in it)", "methods_and_checks": ["Our own mean-field simulations of thermal ALD on one face of the film, every 25 °C from 50 to 650 °C, with rate constants from plane-wave DFT: rev-vdW-DF2's structures and vibrations, and each functional's single points. Doses are 10 Pa of the precursor for 2 s and 100 Pa of each co-reactant for 10 s. optB88-vdW is close kin to rev-vdW-DF2, and RPBE has no dispersion, which can give a molecule a false barrier to landing. The model has only the film's own surface and buries free carbon only where a quantity says so, so it can miss the decomposition that ends a real window. It assumes that by-products never return, so that an uphill cycle can run, that a dose of Si or B limits itself, and that just one layer of a compound film can react in a cycle, and mixes freely. It also assumes that H and a co-reactant's own species don't crowd the precursor's, though in DFT's layers they do. Many windows rest on that, so a note gives rev-vdW-DF2's value with shared crowding where it differs. Each cycle has its own list of steps, whose choice can change a carbon-bearing precursor's growth hundreds of times, and decide whether there is any. A full layer can jam, since a step's products need their whole size in it, which can give a false lack of growth. Growth can be very sensitive to those sizes: making one residue 7% smaller cut one cycle's a hundredfold, and giving fragments that differ only in H their own sizes, in place of one, moved some onsets by over 200 K, in several functionals alike. Growth counts as the film's where it's near its composition, the precursor doesn't go on depositing with its residues, and no one foreign solid stays favoured, with over one atom a nm² of its foreign elements on the face, through all the doses (in unlimited growth, the precursor's) of the last cycle, or of most of the last ones where they swing. One usually is after some dose, so a real film may be impure. Growth doesn't count as self-limited where a longer dose of the precursor, or of a co-reactant with Al or Zn, was found to raise the deposit steeply, to several layers. All four functionals put every checked deposition from a halide, a carbonyl or RuO4 too far uphill, by about half of its enthalpy's mean size, so a lack of growth, or etching, may be false even where they agree. This model missed our pass mark against published processes (70% of each outcome right, and temperatures within 50 K, better than guessing their median and 75% in order). So did an earlier version, whose cases guided its changes. It ran at its own doses, on flat faces, and is fitted to no case, but wasn't built blind to any. Growth counted, self-limited or not, at any temperature that the paper tried, unless one foreign solid stayed favoured. The figures are rev-vdW-DF2's. Its new cases are too few for a pass. Of 6 processes that grew the metal, it grew it in 3, but all of those are just old cases with one more dose. In 6 that grew an oxide or a nitride, it grew no metal, but nothing else either. For 7 precursors, its temperatures of decomposition were a mean 219 K from the published ones (42% of the absolute temperature; +162 K with its sign), or 120 K (23%; +40 K) if their carbon can become graphite, against 85 K for guessing their median. Many of the published ones are only upper bounds, and one is disputed. On the old cases, which are no test of the changes, it grew the metal in 19 of the 24 that did (RPBE in 4, and rev-vdW-DF2 in 2 if every adsorbate crowds every other), and wrongly in 3 of the 11 that didn't. It was off by 78 K (16%; +58 K) in 18 lowest reported temperatures of growth, against 47 K for guessing, and by 267 K (50%; +255 K) in 8 of decomposition, or 126 K (24%; +37 K) with graphite, against 86 K. Temperatures outside 50 to 650 °C count as those ends, and without graphite 9 of the 15 precursors didn't decompose below 650 °C. Most of the processes that grew the metal burn the ligands of Ru, Rh or Ir, and none confirms the model's growth from a chloride, or of a silicide or an aluminide. The model also missed our pass mark on published processes for Co, Cu, Ni, Pt, W and four nitrides, with no silicide or aluminide among them. They were listed beforehand, but the model was then changed after runs on closely related cycles, and a few weren't calculated. In rev-vdW-DF2 it grew the metal in 13 of 15 that did (7 if every adsorbate crowds every other, and 4 in RPBE), though two of those were only a Cu precursor's own decomposition. The count stayed at 13 until more of nitrogen's steps were added, which made it 14, but that came after these results had been seen, so the gain is no test. It grew the metal in just 2 of 12 more that had been set aside as poorer tests. It grew a conducting nitride in 2 of 10 that did, and only from 450 °C. Of 28 that gave an oxide, another nitride or nothing, it wrongly grew the conductor in 11 (4 with that crowding), and nothing in 14. With O₂ or O₃ as the only co-reactant, all 12 processes of Co, Cu, Ni and W really gave oxides, but it gave the metal in 7. It was off by a mean 122 K (23% of the absolute temperature; +89 K with its sign) in 11 lowest reported temperatures of growth, most of all on the nitrides, against 79 K for guessing their median. In 11 temperatures of decomposition, many only bounds and none on Cu or Ni, it was off by 264 K (51%; +264 K), or 135 K (26%; +84 K) with graphite, against 66 K. Those figures count as 650 °C the 2 that didn't grow below that, and the 7 that didn't decompose (1 with graphite)."], "members": [{"member": "Mo((CH3)3CN)2(N(CH3)2)2", "note": "Any metal from the precursor by itself grows at this compound face's rates, though it would soon cover the face, so such growth may be false. The precursor's carbon has no sink in the model's main runs, so any that stays shuts the face, and limits the growth by assumption. A lack of deposition by the precursor alone, or a window's upper end, is therefore no sign that it's stable. In the other limit, if its carbon can also become graphite with no barrier, which may be too easy, the precursor alone first goes on depositing at 550 °C in rev-vdW-DF2. Only bare C atoms and chains become graphite, so any other fragments can jam the face, and delay that by over 100 K. Such swings need the model's uniform layer, and may not be real. Near or below the simulated amounts of N*, DFT's layers rebuild the face or react, so their saturation is unsure, and a real face may go on reacting.", "rev-vdW-DF2": 0.0, "r²SCAN+rVV10": 0.0, "optB88-vdW": 0.0, "RPBE": 0.0}, {"member": "Mo(C6H6)2", "note": "The precursor's carbon has no sink in the model's main runs, so any that stays shuts the face, and limits the growth by assumption. A lack of deposition by the precursor alone, or a window's upper end, is therefore no sign that it's stable. In the other limit, if its carbon can also become graphite with no barrier, which may be too easy, the precursor alone first goes on depositing at 525 °C in rev-vdW-DF2. Only bare C atoms and chains become graphite, so any other fragments can jam the face, and delay that by over 100 K. ", "rev-vdW-DF2": 0.0, "r²SCAN+rVV10": 0.0, "optB88-vdW": 0.0, "RPBE": 0.0}, {"member": "Mo(CO)6", "note": "The precursor's carbon has no sink in the model's main runs, so any that stays shuts the face, and limits the growth by assumption. A lack of deposition by the precursor alone, or a window's upper end, is therefore no sign that it's stable. In the other limit, if its carbon can also become graphite with no barrier, which may be too easy, the precursor alone still stops up to 650 °C in rev-vdW-DF2. Other residues, or fragments that don't reach bare C, can still shut the face, so that is no sign of stability either.", "rev-vdW-DF2": 0.0, "r²SCAN+rVV10": 0.0, "optB88-vdW": 0.0, "RPBE": 0.0}, {"member": "Mo(N(CH3)2)4", "note": "Any metal from the precursor by itself grows at this compound face's rates, though it would soon cover the face, so such growth may be false. The precursor's carbon has no sink in the model's main runs, so any that stays shuts the face, and limits the growth by assumption. A lack of deposition by the precursor alone, or a window's upper end, is therefore no sign that it's stable. In the other limit, if its carbon can also become graphite with no barrier, which may be too easy, the precursor alone first goes on depositing at 50 °C in rev-vdW-DF2. Only bare C atoms and chains become graphite, so any other fragments can jam the face, and delay that by over 100 K. Near or below the simulated amounts of N*, DFT's layers rebuild the face or react, so their saturation is unsure, and a real face may go on reacting.", "rev-vdW-DF2": 0.0, "r²SCAN+rVV10": 0.0, "optB88-vdW": 0.0, "RPBE": 0.0}, {"member": "Mo(PF3)6", "rev-vdW-DF2": 0.0, "r²SCAN+rVV10": 0.0, "optB88-vdW": 0.0, "RPBE": 0.0}, {"member": "MoBr4", "note": "With shared crowding, 100 K. At 300 °C rev-vdW-DF2 favours solid MoBr2 after MoBr4, by 0.12 eV an atom. The model keeps such atoms on top, for another dose to remove, so a real film may be less pure, or that solid. Any metal from the precursor by itself grows at this compound face's rates, though it would soon cover the face, so such growth may be false. MoBr3 leaves as fast as its vapour pressure in the model allows at 400 °C in r²SCAN+rVV10. That rate is an upper bound, and the pressure can be several powers of ten off, so any etching, onset or end of growth there is unsure. At 75 °C in optB88-vdW, where no growth is given, Mo starts to deposit within 200 more cycles, though perhaps not as the pure film. A functional was run so long at one temperature at most, so growth may start late at others too. At 100 to 150 °C in rev-vdW-DF2; 100 to 150 °C in optB88-vdW the cycles don't settle, but swing, and their mean is given. Such swings need the model's uniform layer, and may not be real. Up to 400 °C the film is etched as MoBr3 in only some functionals (375 to 400 °C in RPBE), so that may be their error. At 375 °C that gas's vapour pressure is about 1e-4 Pa in rev-vdW-DF2, 1e-6 Pa in r²SCAN+rVV10, 1e-5 Pa in optB88-vdW and 1e7 Pa in RPBE. In rev-vdW-DF2 at 100 to 400 °C a dose converts or removes nearly all of the main solid in the one layer within reach, so with a deeper reach it might go on. Near or below the simulated amounts of Br*, DFT's layers rebuild the face or react, so their saturation is unsure, and a real face may go on reacting.", "r²SCAN+rVV10": 150.0, "RPBE": 0.0}, {"member": "MoCl4", "note": "With shared crowding, 100 K. At 300 °C rev-vdW-DF2 favours solid MoCl2 after MoCl4, by 0.08 eV an atom. The model keeps such atoms on top, for another dose to remove, so a real film may be less pure, or that solid. Near or below the simulated amounts of Cl*, DFT's layers rebuild the face or react, so their saturation is unsure, and a real face may go on reacting.", "RPBE": 0.0}, {"member": "MoCl5", "note": "MoCl4 leaves as fast as its vapour pressure in the model allows at 75 °C in optB88-vdW. That rate is an upper bound, and the pressure can be several powers of ten off, so any etching, onset or end of growth there is unsure. In rev-vdW-DF2 at 75 to 400 °C a dose converts or removes nearly all of the main solid in the one layer within reach, so with a deeper reach it might go on. Near or below the simulated amounts of Cl*, DFT's layers rebuild the face or react, so their saturation is unsure, and a real face may go on reacting.", "rev-vdW-DF2": 0.0, "r²SCAN+rVV10": 0.0, "optB88-vdW": 0.0, "RPBE": 0.0}, {"member": "MoF5", "note": "With shared crowding, 75 K. That rate is an upper bound, and the pressure can be several powers of ten off, so any etching, onset or end of growth there is unsure. In rev-vdW-DF2 at 125 to 400 °C a dose converts or removes nearly all of the main solid in the one layer within reach, so with a deeper reach it might go on. Near or below the simulated amounts of F*, DFT's layers rebuild the face or react, so their saturation is unsure, and a real face may go on reacting.", "r²SCAN+rVV10": 275.0, "RPBE": 0.0}, {"member": "MoF6", "note": "With shared crowding, 125 K. MoF4 leaves as fast as its vapour pressure in the model allows at 200 °C in r²SCAN+rVV10; 150 °C in optB88-vdW. That rate is an upper bound, and the pressure can be several powers of ten off, so any etching, onset or end of growth there is unsure. In rev-vdW-DF2 at 150 to 400 °C a dose converts or removes nearly all of the main solid in the one layer within reach, so with a deeper reach it might go on. Near or below the simulated amounts of F*, DFT's layers rebuild the face or react, so their saturation is unsure, and a real face may go on reacting.", "r²SCAN+rVV10": 275.0, "RPBE": 0.0}, {"member": "MoH2Cp2", "note": "Any metal from the precursor by itself grows at this compound face's rates, though it would soon cover the face, so such growth may be false. The precursor's carbon has no sink in the model's main runs, so any that stays shuts the face, and limits the growth by assumption. A lack of deposition by the precursor alone, or a window's upper end, is therefore no sign that it's stable. In the other limit, if its carbon can also become graphite with no barrier, which may be too easy, the precursor alone first goes on depositing at 450 °C in rev-vdW-DF2. Only bare C atoms and chains become graphite, so any other fragments can jam the face, and delay that by over 100 K. Near or below the simulated amounts of Mo(Cp)*, DFT's layers rebuild the face or react, so their saturation is unsure, and a real face may go on reacting.", "rev-vdW-DF2": 0.0, "r²SCAN+rVV10": 0.0, "optB88-vdW": 0.0, "RPBE": 0.0}, {"member": "MoI4", "note": "With shared crowding, 0 K. At 175 °C rev-vdW-DF2 favours solid MoI2 after MoI4, by 0.13 eV an atom. The model keeps such atoms on top, for another dose to remove, so a real film may be less pure, or that solid. Any metal from the precursor by itself grows at this compound face's rates, though it would soon cover the face, so such growth may be false. MoI3 leaves as fast as its vapour pressure in the model allows at 425 °C in r²SCAN+rVV10. That rate is an upper bound, and the pressure can be several powers of ten off, so any etching, onset or end of growth there is unsure. In rev-vdW-DF2 MoI4's dose is over 10,000 times its vapour pressure at 50 to 75 °C, so it would probably just condense there. The model doesn't let it, so any growth there may be false. At 150 °C in optB88-vdW the cycles don't settle, but swing, and their mean is given. Such swings need the model's uniform layer, and may not be real. Whether the film grows up to 400 °C in rev-vdW-DF2 is reversed if a metal atom can join or leave the film with one halogen, as at a kink. Near or below the simulated amounts of I*, DFT's layers rebuild the face or react, so their saturation is unsure, and a real face may go on reacting.", "r²SCAN+rVV10": 0.0, "RPBE": 0.0}, {"member": "MoO2Br2", "note": "MoOBr3 or SiO leaves as fast as its vapour pressure in the model allows at 550 to 650 °C in rev-vdW-DF2; 75 and 550 to 650 °C in optB88-vdW; 425 °C in RPBE. That rate is an upper bound, and the pressure can be several powers of ten off, so any etching, onset or end of growth there is unsure. Near or below the simulated amounts of O*, DFT's layers rebuild the face or react, so their saturation is unsure, and a real face may go on reacting.", "rev-vdW-DF2": 0.0, "r²SCAN+rVV10": 0.0, "optB88-vdW": 0.0, "RPBE": 0.0}, {"member": "MoO2Cl2", "note": "SiO leaves as fast as its vapour pressure in the model allows at 550 to 650 °C in rev-vdW-DF2; 550 to 650 °C in optB88-vdW; 425 °C in RPBE. That rate is an upper bound, and the pressure can be several powers of ten off, so any etching, onset or end of growth there is unsure. Near or below the simulated amounts of O*, DFT's layers rebuild the face or react, so their saturation is unsure, and a real face may go on reacting.", "rev-vdW-DF2": 0.0, "r²SCAN+rVV10": 0.0, "optB88-vdW": 0.0, "RPBE": 0.0}, {"member": "MoOCl4", "note": "MoOCl3 or SiO leaves as fast as its vapour pressure in the model allows at 550 to 650 °C in rev-vdW-DF2; 50 and 550 to 650 °C in optB88-vdW. That rate is an upper bound, and the pressure can be several powers of ten off, so any etching, onset or end of growth there is unsure. In rev-vdW-DF2 at 75 to 400 °C a dose converts or removes nearly all of the main solid in the one layer within reach, so with a deeper reach it might go on. Near or below the simulated amounts of Cl* and O*, DFT's layers rebuild the face or react, so their saturation is unsure, and a real face may go on reacting.", "rev-vdW-DF2": 0.0, "r²SCAN+rVV10": 0.0, "optB88-vdW": 50.0, "RPBE": 0.0}]}]}